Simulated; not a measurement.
{"film": "amorphous In–Ga–Zn oxide (In:Ga:Zn = 1:3:2)", "defect": "an added N₂ molecule", "series": "N₂ molecules in amorphous In–Ga–Zn oxide (In:Ga:Zn = 1:3:2), from site to site", "method": "Plane-wave PAW DFT in our DFT code, at the one k-point (¼, ¼, ¼) and at the film's own fixed lattice. r²SCAN found the structures, with the middle of a smooth cutoff at 330 eV in the searches and then at 540 eV. HSE06, DD-PBE0 and HISS are single points at those structures, at 510 eV. DD-PBE0 has 1/ε∞ = 0.294 of exact exchange, by the film's calculated ε∞, and HISS is a double range-separated hybrid. An even number of electrons was relaxed without spin, and then tested for a lower magnetic state in r²SCAN, but not in the hybrids. \"HSE06, relaxed\" is no single point, but has each structure converged again in HSE06. At each charge DFT relaxed starting structures about the site. Where a first round of those gave a form of the wanted sort, with an even number of electrons, a learned potential proposed more. The lowest form of that sort was taken, which needn't be the lowest in the cell. Where hops were searched, it then settled, step by step, into any lower minimum that it reaches with its charge kept, either over less than 0.2 eV or, if that minimum is no hop away, by a way no higher than its lowest hop. The film wasn't annealed about it. Only whole, neutral N₂ was searched. The first starts lay within about 3.5 Å of the chosen O, and were followed wherever they relaxed to. No dispersion correction was added, which would lower a molecule's energy in the film. Its turning and rattling are treated as harmonic vibrations, which is crude in a wide void. A formation energy counts from the free molecule at rest. The edges are from a 2×2×2 mesh through Γ. Electrons that spread over more than a quarter of the atoms are the band's, and give no value. Atoms' charges and spins, lengths and harmonic wavenumbers are r²SCAN's, the last with all but the defect's own atoms held. A free energy adds the ideal gases, those atoms' modes and an O₂'s spin states, less the chosen O's three modes for each O of the film that those atoms include or replace, and no other change in the film's vibrations or edges. To see whether the glass itself had relaxed, each of r²SCAN's forms was undone and relaxed, which can miss a gain. A form one hop away wasn't, and may include one. It's the end of a hop that was recorded, and others may end lower. In, Ga and Zn count as bonded to O, F or N within 2.65, 2.35 and 2.5 Å, and to Cl within 0.35 more. Two anions are bonded within 2.1 Å, or 2.3 with Cl. A metal's count of O leaves out an added O₂. Its bond to O is broken or made if it passes that length by 0.15 Å on both sides. Coordinates are in Å from the middle of the defect's anions, or from the O that has most of a lone hole, as are a form's distances to the chosen site and to other forms. The film's change leaves out any atom that is added or taken out, with its bonds.", "film's_making": "The film is modelled by 8 cubic, periodic and stoichiometric cells of 168 atoms, with no surface and no hydrogen of their own. A learned potential cooled each from a melt, at 10 K/ps from 1,900 to 700 K, at no pressure. r²SCAN relaxed the cells to zero pressure, though a cube keeps a shear stress of about 1 GPa, and aged them: it put a vacancy (neutral, and +2) or a proton at each O, or a hydride beside each metal atom, relaxed, undid that and relaxed again, and kept any form that was over 0.04 eV lower with no O–O or metal–metal bond. A wider search can still find lower ones. A sputtered or ALD film isn't made so, and its structure may differ.", "known_errors": "At 30 sites of ten such defects in three compositions, r²SCAN's search was repeated with up to twice the starts and other random shakes. Of their 55 forms, 51 kept their energy within 0.05 eV. The other four differed by 0.3 to 0.5 eV (20 to 35% of r²SCAN's mean gap), two each way, so a search can miss a lower form. In cells four times as large, relaxed again in r²SCAN at the lower cutoff and with no new search, 55 formation energies moved by 0.13 eV, and 39 levels by 0.12 (root mean squares; both about 9% of that gap). Those of charged added O, of two holes and of two trapped electrons moved by up to 0.5. At the same structures, 16 r²SCAN levels differed in VASP by 0.04 eV, and 47 formation energies by 0.08 (root mean squares; 3 and 6% of that gap).", "lab_check": "No energy or level of this defect in an amorphous film was compared with a measurement, so those and their trends with composition are unchecked.", "cell": {"atoms": "In12 Ga36 Zn24 O96", "side_Å": 12.82, "film's_density_g/cm³": 5.48}, "site": "cell 1, site 150, an O that was chosen beside its cell's widest void", "cell's_gap_eV": {"r²SCAN": 1.62, "HSE06": 2.77, "DD-PBE0": 3.9, "HISS": 3.68, "HSE06, relaxed": 2.83}, "charges": [{"charge": "0", "starting_structures": "27", "it_is": "an N₂ molecule", "bonds": ["N–N at 1.094 Å"], "its_anions": [{"atom": "N", "its_metals_(and_how_many_O_each_has)": "none", "Bader_charge_e": -0.01}, {"atom": "N", "its_metals_(and_how_many_O_each_has)": "none", "Bader_charge_e": -0.1}], "from_the_chosen_site_Å": 2.53, "film's_change": {"furthest_move": "O by 0.22 Å"}, "atoms_within_3.5_Å_xyz": "N -0.42 -0.05 -0.34; N 0.42 0.05 0.34; O 1.46 -0.90 -1.99; O 0.57 2.00 -1.85; Ga -0.26 1.67 2.27; O 1.59 -2.17 1.08; Zn 2.56 -1.28 -0.49; O -2.83 -0.29 0.64; O 0.16 0.02 2.92; Ga -0.95 1.17 -2.55; O 1.09 2.61 1.29; O -1.69 2.28 1.31; Zn -2.71 -1.22 -1.05; Zn -0.17 -3.08 0.70; O -1.43 -2.76 -0.66; Ga 1.87 -0.82 2.46; In -0.52 3.22 -0.27; O -1.95 -0.41 -2.66; O -1.95 2.27 -1.49; O 3.30 0.55 -0.49; In 2.36 1.04 -2.34", "its_own_atoms'_wavenumbers_cm⁻¹": [2380, 274, 239, 222, 170, 159], "formation_energy_eV": {"r²SCAN": 1.03, "HSE06": 1.42, "DD-PBE0": 1.37, "HISS": 1.28, "HSE06, relaxed": 1.42}, "to_add_for_a_free_energy_eV": {"against": "1 bar of N₂", "100 °C": 0.62}}], "note_on_the_runs": "A run of rough relaxations has up to four, with the time of all and the steps of the longest.", "run_times": ["rough r²SCAN relaxations of a search, in our DFT code, 8 runs (168 to 170 atoms): 67 to 2,080 s each on 4 vCPUs (AMD EPYC, Intel Xeon).", "relaxations with a learned potential, and not DFT (170 atoms): 5 s on one shared H100.", "r²SCAN relaxation and single point, in our DFT code (170 atoms): 443 s on 8 vCPUs (Intel Xeon).", "single points in HSE06, DD-PBE0, HISS, with the search for lower states, in our DFT code (170 atoms): 49 s on one H100.", "HSE06 relaxation and single point, in our DFT code (170 atoms): 27 s on one H100.", "r²SCAN force constants by finite differences, in our DFT code, 2 runs (168 to 170 atoms): 175 to 520 s each on 8 vCPUs (AMD EPYC, Intel Xeon).", "the molecule N₂ in each method, with its modes, in our DFT code (2 atoms): 301 s on 8 vCPUs (Intel Xeon).", "rough r²SCAN relaxations of a search, in our DFT code (168 atoms): 8 s on one H200.", "r²SCAN relaxation and single point, in our DFT code (168 atoms): 15 s on one H200.", "single points in HSE06, DD-PBE0, HISS, with the search for lower states, in our DFT code (168 atoms): 44 s on one H200.", "HSE06 relaxation and single point, in our DFT code (168 atoms): 25 s on one H200.", "single points in r²SCAN, HSE06, DD-PBE0, HISS, with the search for lower states, in our DFT code (168 atoms): 123 s on one H200.", "single points in HSE06, with the search for lower states, in our DFT code (168 atoms): 35 s on one H200."]}